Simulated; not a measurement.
{"series": "Adsorption of compounds of W on α-cristobalite SiO₂(101) with 2.4 OSiMe₃ and 2.4 OH per nm²", "what_changes": "the ligands", "about": "These values are gathered from the members' own records, and the series may have further members that aren't given here. A pair of members is compared in the methods that have both. The methods disagree on it if two put it in opposite orders, each by more than any stated margin, and it's otherwise too close to tell if one is within that margin. Signs are counted likewise. A percentage is null where the mean size is within the margin. Agreement between methods doesn't show that they're right.", "quantities": [{"quantity": "adsorption energy, in eV", "methods_and_checks": ["Plane-wave PAW DFT, with one adsorbate in a periodic slab's cell. A learned potential proposed the poses, r²SCAN+rVV10 relaxed the best, and the other functionals took its lowest structure, which they relaxed again on metals and left as it was elsewhere, so another form may be lower in them. Each value is for the lowest structure found in which the adsorbate stays whole, counted from the clean slab and the free adsorbate, and is negative for binding. A member that reacted in every start, or in effect in its lowest structure, is missing. Reactions weren't searched for and no barrier was calculated, so a member with no remark on a lower product may be only metastable too. Members can also differ in their cell, as each one's coverage shows, and unlike surfaces in their slab's thickness and in how fully they're ended."], "members": [{"member": "WCl5", "note": "0.6 per nm²; W bonded to the surface's O at 2.27 Å, hydrogen-bonded, reaching below the outermost atoms; its class is unchecked against measurements; its own record has a doubt", "r²SCAN+rVV10": -0.89, "rev-vdW-DF2": -0.64, "RPBE-D3": -0.56, "HSE06-D3": -1.02, "ωB97M-V": -1.05}, {"member": "WF6", "note": "0.6 per nm²; no bond to the surface, reaching below the outermost atoms; its class is unchecked against measurements", "r²SCAN+rVV10": -0.37, "rev-vdW-DF2": -0.2, "RPBE-D3": -0.29, "HSE06-D3": -0.37, "ωB97M-V": -0.35}, {"member": "WCl6", "note": "0.6 per nm²; no bond to the surface; its class is unchecked against measurements", "r²SCAN+rVV10": -0.5, "rev-vdW-DF2": -0.45, "RPBE-D3": -0.52, "HSE06-D3": -0.61, "ωB97M-V": -0.54}, {"member": "W(CO)6", "note": "0.6 per nm²; no bond to the surface, reaching below the outermost atoms; its class is unchecked against measurements", "r²SCAN+rVV10": -0.51, "rev-vdW-DF2": -0.41, "RPBE-D3": -0.52, "HSE06-D3": -0.57, "ωB97M-V": -0.55}, {"member": "W(NtBu)2(NMe2)2", "note": "0.6 per nm²; no bond to the surface, reaching below the outermost atoms; its class is unchecked against measurements", "r²SCAN+rVV10": -0.83, "rev-vdW-DF2": -0.72, "RPBE-D3": -0.86, "HSE06-D3": -0.92, "ωB97M-V": -0.99}], "agreement": {"margin": 0.05, "all methods": {"on_each_member's_sign": {"agree": 5, "disagree": 0}, "on_each_pair's_order": {"agree": 6, "disagree": 1, "too_close_to_tell": 3}}, "rev-vdW-DF2 against r²SCAN+rVV10": {"on_each_member's_sign": {"agree": 5, "disagree": 0}, "on_each_pair's_order": {"agree": 8, "disagree": 1, "too_close_to_tell": 1}, "mean_difference": 0.136, "mean_absolute_difference_as_percent_of_the_mean_size": 21.9, "mean_absolute_difference_in_changes_between_members_as_percent_of_their_mean_size": 34.3}, "RPBE-D3 against r²SCAN+rVV10": {"on_each_member's_sign": {"agree": 5, "disagree": 0}, "on_each_pair's_order": {"agree": 6, "disagree": 1, "too_close_to_tell": 3}, "mean_difference": 0.07, "mean_absolute_difference_as_percent_of_the_mean_size": 15.2, "mean_absolute_difference_in_changes_between_members_as_percent_of_their_mean_size": 59.9}, "HSE06-D3 against r²SCAN+rVV10": {"on_each_member's_sign": {"agree": 5, "disagree": 0}, "on_each_pair's_order": {"agree": 9, "disagree": 0, "too_close_to_tell": 1}, "mean_difference": -0.078, "mean_absolute_difference_as_percent_of_the_mean_size": 12.6, "mean_absolute_difference_in_changes_between_members_as_percent_of_their_mean_size": 22.6}, "ωB97M-V against r²SCAN+rVV10": {"on_each_member's_sign": {"agree": 5, "disagree": 0}, "on_each_pair's_order": {"agree": 9, "disagree": 0, "too_close_to_tell": 1}, "mean_difference": -0.076, "mean_absolute_difference_as_percent_of_the_mean_size": 13.5, "mean_absolute_difference_in_changes_between_members_as_percent_of_their_mean_size": 35.0}}}]}